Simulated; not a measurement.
{"formula": "RbGa(NH2)4", "space_group": "P4/n", "property": "effective masses", "method": {"name": "r²SCAN+rVV10 without spin–orbit coupling or phonons, as the bare bands' conductivity masses, averaged over each edge's carriers at 300 K", "program": "The DFT code and BoltzTraP2 26.3.1", "known_error": "We have no test on bands as narrow as its holes', whose masses depend strongly on the functional, and whose real carriers often hop as small polarons, while in our tests the electrons' masses of 12 semiconductors were 8% off HSE06's."}, "notes": ["A carrier's mass is the harmonic mean over directions.", "The distance to the next band is the least at one k-point, among the states within 0.1 eV of the edge.", "Coordinates of k are in the reciprocal axes of the conventional cell.", "The remaining notes are on the crystal's structure and ground state.", "The gap in r²SCAN+rVV10 is typically 20 to 30% too narrow, by our tests."], "caution": "The crystal's structure or ground state is in some doubt; see the notes after the results.", "values": {"electron_mass_mₑ": 0.41, "electron_masses_by_direction_mₑ": {"in the ab plane": 0.39, "along c": 0.45}, "electron_density_of_states_mass_mₑ": 0.4, "effective_density_of_conduction_states_at_300_K_per_cm3": 6.4e+18, "conduction_bottom_at": "Γ", "distance_to_the_next_conduction_band_eV": 2.17, "hole_mass_mₑ": 7.4, "hole_masses_by_direction_mₑ": {"in the ab plane": 13, "along c": 4.0}, "hole_density_of_states_mass_mₑ": 16, "effective_density_of_valence_states_at_300_K_per_cm3": 1.6e+21, "valence_top_at": "near k = (0.14, 0.28, 0)", "distance_to_the_next_valence_band_eV": 0.0}, "structure": {"origin_choice": 2, "cell": {"a": 7.375, "c": 4.807}, "sites": [["Rb", "2c", 0.25, 0.25, 0.3201], ["Ga", "2a", 0.25, 0.75, 0], ["N", "8g", 0.0644, 0.6709, 0.2514], ["H", "8g", 0.0363, 0.4124, 0.817], ["H", "8g", 0.111, 0.8824, 0.5757]], "relaxed_in": "r²SCAN+rVV10", "starting_structure": "a guess, made by putting other elements into another crystal's structure, and relaxing or resizing it with learned potentials"}, "ground_state": {"method": "r²SCAN+rVV10", "program": "dft", "energy_above_hull_meV_per_atom": 0, "magnetic_order": "none"}, "notes_on_the_results": {"notes": ["The valence band comes within 0.02 eV of its top at Γ too.", "The remaining notes are on the crystal's structure and ground state.", "The crystal's relaxation moved far from the starting structure."]}, "run_times": {"this_property": ["r²SCAN+rVV10 single point with band energies, 6 runs (28 atoms, 45 k-points): from 4 s (bands at 37 k-points) to 15 s (bands at 320 k-points) on 16 vCPUs (AMD EPYC), summing to 53 s.", "r²SCAN+rVV10 single point with band energies (28 atoms, 45 k-points, bands at 1 k-point): 6 s on 4 vCPUs (Intel Xeon).", "BoltzTraP2, band interpolation and Boltzmann transport (28 atoms, 7 bands, 515 irreducible k-points): 16 s on 4 vCPUs (AMD EPYC).", "Together these used 16 vCPU-minutes."]}}